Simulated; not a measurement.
{"formula": "Ag3RuCl8", "space_group": "R-3m", "property": "magnetic ground state among collinear orders", "method": {"name": "r²SCAN+rVV10", "program": "dft", "known_error": "On oxides and halides that come out as metals without a U in our tests, it told rightly whether a magnet has a net moment or is an antiferromagnet in 25 of 44, and gave moments to 32 of 38 that have no magnetic order. Its competing phases and elements may have used any of our builds. Put on one zero, their energies agreed within 0.13 meV per atom in nine of ten, but about one magnetic run in fifty ended in another state."}, "notes": ["The moments are spins alone, and a site's is that within a sphere whose radius is about 0.4 of its atom's shortest bond. That holds only a third to three quarters of a 4d or 5d ion's spin.", "A label such as Cl1 counts that element's sites, in the structure's order.", "Without a U, r²SCAN+rVV10 can turn an insulating oxide or halide with moments into a metal.", "r²SCAN+rVV10 can give a metal moments that are too large, or that the real one lacks, and can choose the wrong order."], "caution": "Some of these results are doubtful; see the notes after them.", "structure": {"cell": {"a": 7.784, "c": 16.11}, "sites": [["Ag", "9d", 0.5, 0, 0.5], ["Ru", "3b", 0, 0, 0.5], ["Cl", "6c", 0, 0, 0.2349], ["Cl", "18h", 0.1405, 0.8595, 0.5838]], "relaxed_in": "r²SCAN+rVV10", "starting_structure": "a guess, made by putting other elements into another crystal's structure, and relaxing or resizing it with learned potentials"}, "values": {"magnetic_order": "antiferromagnetic", "kind_of_order_is_decided_in_this_method": true, "net_moment_μB_per_formula_unit": 0.0, "site_moments_μB": {"Ag": [0.15, -0.15], "Ru": [1.22, -1.22], "Cl1": [0.15, -0.15], "Cl2": [0.08, -0.08]}, "list_of_orders": [{"order": "the ground state's order (spins opposed in all of the Ru–Ru pairs at 7.03 Å)", "energy_meV_per_magnetic_atom": -33}, {"order": "parallel spins", "energy_meV_per_magnetic_atom": 0}, {"order": "no moments", "energy_meV_per_magnetic_atom": 222}]}, "ground_state": {"method": "r²SCAN+rVV10", "program": "dft", "energy_above_hull_meV_per_atom": 1}, "notes_on_the_results": {"notes": ["By their coarse meshes of k-points, the list's energies can be several meV off.", "Learned potentials relaxed some other structures of this formula and put them higher, and DFT didn't calculate them, so one may still be lower.", "Spins are opposed in all of the Ru–Ru pairs at 7.00 Å and in none at 7.78 Å. The spins form alternating (001) layers, 5.4 Å apart. With its spins parallel, the net moment is 2.97 μB per formula unit, which counts the spin outside the spheres too.", "This is the lowest state found from 13 collinear starts. The list's distances and energies, per Ru, are from rougher runs with fewer k-points, on the structure relaxed from parallel spins. With the two compared states relaxed and with the full k-points, this state lies 31 meV per Ru below parallel spins.", "The ground state leaves out spin–orbit coupling, which is strong on Ru, and can change or remove the moments, and with them the order and any gap."]}}